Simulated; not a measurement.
{"formula": "BaNi3Sn2", "space_group": "P6_3/mmc", "property": "Bader charges", "method": {"name": "r²SCAN, with Bader's analysis of the density", "program": "our DFT code", "known_error": "In our tests on over 100 crystals, our DFT code's and VASP's mean charges of an element differed by 0.01 e in the median, and by about 0.3 e at most, in perchlorates, where our DFT code's match a calculation with all the electrons."}, "notes": ["Sites are numbered by element in the order of the structure's list, and are given only where an element's atoms differ by 0.05 e or more.", "A Bader charge is not an oxidation state: in a salt it's usually smaller, and in an alloy it also counts how the atoms share the space.", "Our own script averages the atoms' charges, and gives any maximum of the density on a bond between two like atoms of a non-metal or metalloid to those atoms.", "Electrons between the atoms, as in an electride, count as an atom's unless the density has a maximum there.", "The values leave out spin–orbit coupling."], "values": {"mean_charges_e": {"Ba": 1.17, "Ni": -0.29, "Sn": -0.14}, "charges_of_unlike_sites_e": {"Ni1": -0.07, "Ni2": -0.4}, "mean_basin_volumes_Å3": {"Ba": 29.3, "Ni": 14.9, "Sn": 25.4}}, "structure": {"cell": {"a": 4.223, "c": 16.15}, "sites": [["Ba", "2b", 0, 0, 0.25], ["Ni", "2a", 0, 0, 0], ["Ni", "4f", "1/3", "2/3", 0.0577], ["Sn", "4f", "1/3", "2/3", 0.5965]], "relaxed_in": "r²SCAN", "starting_structure": "a guess, made by putting other elements into a known structure and scaling its cell"}, "ground_state": {"method": "r²SCAN", "program": "our DFT code", "energy_above_hull_meV_per_atom": 77, "magnetic_order": "none"}, "run_times": {"this_property": ["Our DFT code, r²SCAN single point with Bader charges (12 atoms, 432 k-points): 30 s on 4 vCPUs (AMD EPYC)."]}}